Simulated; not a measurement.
{"material": "I4₁/a SrWO₄(001) on I4/mmm K₂HgO₂(001)", "family": "junctions of semiconductors and insulators", "design": {"substrate": "K2HgO2", "film": "SrWO4", "fit": 1}, "method": "One abrupt interface between two stoichiometric slabs in vacuum, at 0 K, with the film strained to the substrate. Indices are on the axes of each space group's standard setting. Each crystal was relaxed beforehand in r²SCAN+rVV10 in VASP. The learned potential PET-MAD ranked its faces and endings, and with D3 chose the arrangement, and but for magnetic metals and some other magnets set the film's thinning and inner displacements and each slab's far face, which DFT holds as they are. r²SCAN+rVV10 in our DFT code (PAW, 480 eV, dipole correction) relaxed up to 6 Å on each side of the interface, and the same atoms of each slab alone, for up to three pairs of endings. The values are those of the pair with the highest work of separation less the cost of its two cuts, which is the potential's less what the bare slabs gain in DFT. Band edges are those of the unstrained bulk crystals in HSE06, plus any spin–orbit shift from r²SCAN in VASP, lined up by the atoms' potentials in each slab's middle, and followed to the interface along any field there.", "check_against_measurements": {"summary": "The valence offsets were compared with published measurements on 103 pairs, whatever face was measured, and the conduction offsets on 40, many of them derived from measured gaps. They were 0.91 and 0.93 eV off (root mean square). Half of the valence offsets were within 0.38 eV, but 19 missed by over 1 eV, and the worst by 3.9 eV. Sorted afterwards, those with a face that is said to be made neutral by a partly filled plane, or with a warning of a field, did no better than predicting no change, and those with a gap of over 6 eV were about 1.2 eV off. The work and the dipole are unchecked. About a fifth of the library was added after this comparison: most of its magnets, ordered alloys and semimetals, every crystal of over 24 atoms, and those with Pr, Nd or a noble gas.", "properties": {"valence offset": {"bar": "missed, with a mean error in a change of 0.92 eV, against a bar of 0.35 and 1.76 for predicting no change", "least_change_taken_as_resolved": "0.95 eV"}, "conduction offset": {"bar": "missed, with a mean error in a change of 0.70 eV, against a bar of 0.35 and 1.42 for predicting no change", "least_change_taken_as_resolved": "0.95 eV"}}}, "known_limit": "Our DFT code often warns that a k-mesh, which is shifted off Γ, lacks the crystal's symmetry. For 107 bulk crystals with that warning, the HSE06 gaps were within 0.1 eV of VASP's. Its effect on the slabs is untested.", "warnings": ["Nothing tests how far the two crystals would react in time, or whether this interface could be grown. Other faces, endings or oxygen contents can give very different values."], "substrate": {"formula": "K2HgO2", "space_group": "I4/mmm", "lattice_lengths_A": [3.856, 3.856, 13.988], "face": "(001)", "cells_in_the_ending": 1, "outer_planes_before_relaxing": "K, O at 0.4 Å, Hg at 2.4 Å", "on_the_relaxed_bare_face": "each element's outermost atom lies at a depth of 0.0 Å for K, 0.4 Å for O and 2.4 Å for Hg", "hse06_gap_eV": 3.29, "r2scan_rvv10_gap_without_spin_orbit_coupling_eV": 2.36, "spin_orbit_coupling_included": true, "bare_ionisation_energy_eV": 3.84, "bare_electron_affinity_eV": 0.56}, "film": {"formula": "SrWO4", "space_group": "I4_1/a", "lattice_lengths_A": [5.406, 5.406, 11.843], "face": "(001)", "cells_in_the_ending": 1, "outer_planes_before_relaxing": "O₂, SrW at 1.0 Å, O₂ at 2.0 Å, O₂ at 3.0 Å", "on_the_relaxed_bare_face": "each element's outermost atom lies at a depth of 0.0 Å for O, 1.0 Å for Sr and 1.0 Å for W", "note": "The lattice lengths are the unstrained crystal's, and the bare levels the strained film's.", "hse06_gap_eV": 5.95, "r2scan_rvv10_gap_without_spin_orbit_coupling_eV": 4.91, "spin_orbit_coupling_included": true, "bare_ionisation_energy_eV": 8.3, "bare_electron_affinity_eV": 2.35}, "fit": "1 cell of SrWO₄(001) on 2 of K₂HgO₂(001), with [010] along [1-10], in 29.7 Å² and 72 atoms; the film is strained by +0.9% and +0.9% in the plane and −1.1% along its normal", "values": {"valence_offset_eV": -2.21, "conduction_offset_eV": 0.45, "work_of_separation_J_per_m2": 0.53, "shortest_distance_across_A": 2.64, "interface_dipole_eV": 2.25, "alignment": "straddling (type I), with the lower conduction edge in K₂HgO₂ and the higher valence edge in K₂HgO₂"}, "standard_errors": {}, "definitions": {"valence_offset_eV": "The film's valence edge less the substrate's.", "conduction_offset_eV": "The film's conduction edge less the substrate's.", "work_of_separation_J_per_m2": "The energy to part the interface into two relaxed slabs, with the film still strained.", "shortest_distance_across_A": "The shortest distance between an atom of the substrate and one of the film.", "interface_dipole_eV": "How far joining raises the film's levels against the substrate's, from where a common vacuum level puts them."}, "search": ["the learned potential PET-MAD, with D3's dispersion, relaxed 32 placings, and has a work of separation of 0.56 J/m² for this one", "K₂HgO₂ ends, before relaxing and in one cell of its face, in K, O at 0.4 Å, Hg at 2.4 Å", "SrWO₄ ends, before relaxing and in one cell of its face, in O₂, SrW at 1.0 Å, O₂ at 2.0 Å, O₂ at 3.0 Å"], "other_endings": [], "bonding": "shortest distance across 2.64 Å (Sr–O, the film's atom first); contacts within 1.17 times their covalent radii and 0.7 Å of both atoms' shortest: Sr–O 3.4 per nm² at 2.64 Å, O–K 13.5 per nm² at 2.69–2.91 Å", "structure": {"cell_A": [[3.856, 3.856, 0.0], [-3.856, 3.856, 0.0], [0.0, 0.0, 53.76]], "symbols": "K O Hg O K K O Hg O K K O Hg O K K O Hg O K K O Hg O K K O Hg O K O O Sr W O O O O Sr W O O O O Sr W O O O O Sr W O O O O Sr W O O O O Sr W O O O O Sr W O O", "substrate_atoms": 30, "positions_from_the_learned_potential_A": [[-1.92, 5.79, 6.85], [-3.85, 3.86, 7.28], [-3.85, 3.86, 9.25], [3.85, 3.86, 11.22], [-1.93, 5.78, 11.61], [0.0, 0.0, 13.85], [1.93, 1.93, 14.24], [-1.93, 5.78, 16.22], [1.93, 1.93, 18.21], [0.0, 0.0, 18.6], [-1.93, 5.78, 20.84], [0.0, 0.0, 21.03], [-0.01, 7.71, 23.0], [-0.01, 7.7, 24.94], [-1.94, 5.77, 25.63], [-1.92, 1.93, 6.85], [0.01, 3.86, 7.28], [0.0, 3.86, 9.25], [-0.01, 3.86, 11.22], [-1.93, 1.93, 11.61], [0.0, 3.86, 13.85], [1.93, 5.78, 14.24], [1.93, 5.78, 16.22], [-1.93, 1.93, 18.21], [0.0, 3.86, 18.6], [1.93, 5.78, 20.84], [0.01, 3.86, 21.55], [-0.0, 3.85, 23.53], [-0.01, 3.84, 25.54], [1.91, 5.77, 25.51], [-0.23, 2.4, 46.9], [0.22, 5.28, 46.91], [-0.0, 7.7, 45.95], [-0.0, 3.84, 45.91], [-1.54, 4.15, 45.0], [1.54, 3.55, 45.0], [-0.46, 1.6, 44.01], [0.46, 6.09, 44.01], [-1.93, 5.77, 43.05], [1.93, 5.77, 43.05], [-1.59, 3.37, 42.07], [1.6, 4.32, 42.06], [-0.3, 6.24, 41.09], [0.31, 1.45, 41.09], [0.0, 3.84, 40.1], [0.0, 7.7, 40.11], [2.4, 4.15, 39.12], [-2.4, 3.54, 39.12], [-0.47, 5.46, 38.16], [0.47, 2.23, 38.16], [1.93, 5.77, 37.18], [-1.93, 5.77, 37.18], [2.24, 3.38, 36.19], [-2.23, 4.31, 36.19], [-0.3, 2.38, 35.24], [0.31, 5.31, 35.24], [0.0, 7.7, 34.25], [0.0, 3.84, 34.25], [-1.46, 4.15, 33.26], [1.46, 3.54, 33.26], [-0.48, 1.6, 32.27], [0.48, 6.1, 32.27], [-1.93, 5.77, 31.33], [1.93, 5.77, 31.28], [-1.65, 3.39, 30.3], [1.65, 4.29, 30.3], [-0.31, 6.13, 29.38], [0.3, 1.56, 29.4], [-0.01, 3.84, 28.29], [-0.01, 7.7, 28.55], [2.43, 4.08, 27.53], [-2.45, 3.63, 27.53]], "relaxed_positions_A": [[-1.92, 5.79, 6.85], [-3.85, 3.86, 7.28], [-3.85, 3.86, 9.25], [3.85, 3.86, 11.22], [-1.93, 5.78, 11.61], [0.0, 0.0, 13.85], [1.93, 1.93, 14.24], [-1.93, 5.78, 16.22], [1.93, 1.93, 18.21], [0.0, 0.0, 18.6], [-1.93, 5.78, 20.84], [0.0, 0.0, 21.02], [-0.0, 7.71, 22.99], [-0.01, 7.7, 24.92], [-1.93, 5.78, 25.62], [-1.92, 1.93, 6.85], [0.01, 3.86, 7.28], [0.0, 3.86, 9.25], [-0.01, 3.86, 11.22], [-1.93, 1.93, 11.61], [0.0, 3.86, 13.85], [1.93, 5.78, 14.24], [1.93, 5.78, 16.22], [-1.93, 1.93, 18.21], [0.0, 3.86, 18.6], [1.93, 5.78, 20.84], [-0.0, 3.86, 21.6], [-0.0, 3.85, 23.57], [-0.0, 3.85, 25.59], [1.92, 5.78, 25.51], [-0.23, 2.41, 46.85], [0.22, 5.28, 46.85], [-0.0, 7.7, 45.9], [-0.0, 3.85, 45.86], [-1.54, 4.15, 44.95], [1.54, 3.55, 44.95], [-0.46, 1.6, 43.96], [0.45, 6.1, 43.96], [-1.93, 5.78, 43.0], [1.92, 5.77, 43.0], [-1.6, 3.37, 42.01], [1.6, 4.32, 42.01], [-0.31, 6.24, 41.04], [0.31, 1.45, 41.04], [-0.0, 3.85, 40.05], [-0.0, 7.7, 40.05], [2.39, 4.16, 39.07], [-2.4, 3.54, 39.07], [-0.47, 5.47, 38.11], [0.46, 2.23, 38.11], [1.92, 5.77, 37.13], [-1.93, 5.77, 37.12], [2.24, 3.38, 36.14], [-2.23, 4.31, 36.14], [-0.31, 2.38, 35.19], [0.31, 5.31, 35.19], [-0.0, 7.7, 34.2], [-0.0, 3.85, 34.2], [-1.46, 4.16, 33.21], [1.46, 3.54, 33.21], [-0.49, 1.61, 32.24], [0.48, 6.08, 32.24], [-1.93, 5.78, 31.29], [1.92, 5.78, 31.24], [-1.67, 3.4, 30.26], [1.67, 4.29, 30.26], [-0.29, 6.12, 29.38], [0.28, 1.58, 29.39], [-0.0, 3.85, 28.23], [-0.0, 7.7, 28.56], [2.45, 4.06, 27.51], [-2.45, 3.64, 27.51]], "largest_force_eV_per_A": 0.043}, "run_times": ["structure search with the learned potential PET-MAD and D3 (72 atoms): 199 s on 16 vCPUs (Intel Xeon).", "r²SCAN+rVV10 potentials and edges of a bulk crystal in our DFT code, 2 runs (5 to 12 atoms): 6 to 7 s each on 16 vCPUs (AMD EPYC).", "HSE06 band edges of a bulk crystal in our DFT code, 2 runs (5 to 12 atoms): 10 to 15 s each on 16 vCPUs (AMD EPYC, Intel Xeon).", "r²SCAN+rVV10 relaxation of a slab in our DFT code, 3 runs (30 to 72 atoms): 33 to 271 s each on 16 vCPUs (AMD EPYC, Intel Xeon).", "r²SCAN+rVV10 single point of a slab in our DFT code, 3 runs (30 to 72 atoms): 10 to 43 s each on 16 vCPUs (AMD EPYC)."]}